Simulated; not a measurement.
{"material": "Fm-3m YB₁₂(100) on I4₁/a CaZnF₄(001)", "family": "metals on semiconductors and insulators", "design": {"substrate": "CaZnF4", "film": "YB12", "fit": 1}, "method": "One abrupt interface between two stoichiometric slabs in vacuum, at 0 K, with the film strained to the substrate. Indices are on the axes of each space group's standard setting. Each crystal was relaxed beforehand in r²SCAN+rVV10 in VASP. The learned potential PET-MAD ranked its faces and endings, and with D3 chose the arrangement, and but for magnetic metals and some other magnets set the film's thinning and inner displacements and each slab's far face, which DFT holds as they are. r²SCAN+rVV10 in our DFT code (PAW, 480 eV, dipole correction) relaxed up to 6 Å on each side of the interface, and the same atoms of each slab alone, for up to three pairs of endings. The values are those of the pair with the highest work of separation less the cost of its two cuts, which is the potential's less what the bare slabs gain in DFT. Band edges are those of the unstrained bulk crystals in HSE06, plus any spin–orbit shift from r²SCAN in VASP, lined up by the atoms' potentials in each slab's middle, and followed to the interface along any field there.", "check_against_measurements": {"summary": "The barriers were compared with published measurements on 249 pairs, whatever face was measured and with a pair's two barriers related by its measured gap, and were 0.45 eV off for electrons and 0.53 for holes (root mean square), with the largest misses on wide gaps. Their differences between two substrates under one metal beat predicting none, though for electrons only narrowly without the gaps of over 5 eV, but those between two metals on one substrate didn't: they were 0.44 eV off against 0.38, though 70% of those measured at 0.2 eV or more had the right sign. The works were compared with those of 62 pairs, mostly from liquid drops on ceramics or glass and then raised by 28% (the median by which the solid metals' calculated surface energies exceed their liquids' measured surface tensions), and were 0.76 J/m² too high on average, most of all on nitrides, SiC and diamond, and their differences were worse than predicting none (1.04 against 0.54 J/m²). The dipole is unchecked. Where two metals' barriers were calculated to differ by 0.65 eV or more, the measured difference was typically a third of that, so a ranking of metals is the calculation's, and may not hold in real contacts. The 25 electron barriers that were calculated at 0.6 eV or less, with 1.5 eV or more for holes, were 0.5 eV too low on average. About a fifth of the library was added after this comparison: most of its magnets, ordered alloys and semimetals, every crystal of over 24 atoms, and those with Pr, Nd or a noble gas. Eleven electron barriers with those metals, seven of them Cr's, were then 0.77 eV off, or 0.43 without Cr on BN, which was 2.2 eV too low. Three more were stopped unfinished.", "properties": {"electron barrier": {"bar": "missed, with an error in a change of substrate of 0.63 eV, against a bar of 0.40 and 1.31 for predicting no change", "least_change_taken_as_resolved": "0.65 eV"}, "hole barrier": {"bar": "missed, with an error in a change of substrate of 0.80 eV, against a bar of 0.40 and 1.71 for predicting no change", "least_change_taken_as_resolved": "0.8 eV"}}, "failed": {"a barrier's change between two metals on one substrate": "an error of 0.44 eV, against a bar of 0.40 and 0.38 for predicting no change", "work of separation": "an error in a change of 1.04 J/m², against a bar of 0.45 and 0.54 for predicting no change"}}, "known_limit": "Against measurements of liquid metals on crystals with a gap, this method's works of separation did worse than predicting no change. They are those of ideal, clean faces, and can be many times the measured ones, above all on diamond, SiC and nitrides. Our DFT code often warns that a k-mesh, which is shifted off Γ, lacks the crystal's symmetry. For 107 bulk crystals with that warning, the HSE06 gaps were within 0.1 eV of VASP's. Its effect on the slabs is untested.", "warnings": ["Nothing tests how far the two crystals would react in time, or whether this interface could be grown. Other faces, endings or oxygen contents can give very different values."], "caution": "Some of these results are doubtful; see the notes after them.", "substrate": {"formula": "CaZnF4", "space_group": "I4_1/a", "lattice_lengths_A": [5.239, 5.239, 10.921], "face": "(001)", "cells_in_the_ending": 1, "outer_planes_before_relaxing": "F₂, CaZn at 1.0 Å, F₂ at 2.0 Å, F₂ at 2.7 Å", "on_the_relaxed_bare_face": "each element's outermost atom lies at a depth of 0.0 Å for F, 0.8 Å for Zn and 1.0 Å for Ca", "hse06_gap_eV": 7.82, "r2scan_rvv10_gap_without_spin_orbit_coupling_eV": 6.02, "spin_orbit_coupling_included": true, "bare_ionisation_energy_eV": 10.4, "bare_electron_affinity_eV": 2.58}, "film": {"formula": "YB12", "space_group": "Fm-3m", "lattice_lengths_A": [7.488, 7.488, 7.488], "face": "(100)", "cells_in_the_ending": 1, "outer_planes_before_relaxing": "YB₄, B₄ at 1.3 Å, B₄ at 2.5 Å", "on_the_relaxed_bare_face": "each element's outermost atom lies at a depth of 0.0 Å for B and 0.2 Å for Y", "note": "The lattice lengths are the unstrained crystal's, and the bare levels the strained film's.", "bare_work_function_eV": 3.63}, "fit": "1 cell of YB₁₂(100) on 1 of CaZnF₄(001), with [01-1] along [100], in 27.5 Å² and 81 atoms; the film is strained by −1.0% and −1.0% in the plane and +0.6% along its normal", "values": {"electron_barrier_eV": 0.6, "hole_barrier_eV": 7.22, "work_of_separation_J_per_m2": 1.09, "shortest_distance_across_A": 1.54, "interface_dipole_eV": 0.45}, "standard_errors": {"electron_barrier_eV": 0.2, "hole_barrier_eV": 0.2, "interface_dipole_eV": 0.2}, "definitions": {"electron_barrier_eV": "The substrate's conduction edge less the Fermi level.", "hole_barrier_eV": "The Fermi level less the substrate's valence edge.", "work_of_separation_J_per_m2": "The energy to part the interface into two relaxed slabs, with the film still strained.", "shortest_distance_across_A": "The shortest distance between an atom of the substrate and one of the film.", "interface_dipole_eV": "How far joining raises the film's levels against the substrate's, from where a common vacuum level puts them.", "standard_errors": "Rough allowances for tied endings, a field in a slab, charge in r²SCAN's bands or a semimetal's gap on the k-mesh. They aren't statistical, and leave out the method's own error."}, "search": ["the learned potential PET-MAD, with D3's dispersion, relaxed 32 placings of 2 pairs of endings, and has a work of separation of 1.36 J/m² for this one", "CaZnF₄ ends, before relaxing and in one cell of its face, in F₂, CaZn at 1.0 Å, F₂ at 2.0 Å, F₂ at 2.7 Å", "YB₁₂ ends, before relaxing and in one cell of its face, in YB₄, B₄ at 1.3 Å, B₄ at 2.5 Å"], "other_endings": ["in the same DFT with YB₁₂ ending in B₄, B₄ at 1.2 Å, YB₄ at 2.5 Å, which ranks 0.11 J/m² behind: electron barrier 2.37 eV, hole barrier 5.45 eV, dipole +0.15 eV and work of separation 1.01 J/m², with a bare work function of 5.10 eV for YB₁₂ and B–F nearest across (its joined cell's furthest atom, of F, moved 1.46 Å; less sure, for a rearranged joined cell)"], "bonding": "shortest distance across 1.54 Å (B–F, the film's atom first); contacts within 1.17 times their covalent radii and 0.7 Å of both atoms' shortest: B–F 3.6 per nm² at 1.54 Å, B–Zn 7.3 per nm² at 2.25–2.35 Å, Y–F 3.6 per nm² at 2.25 Å", "structure": {"cell_A": [[5.239, 0.0, 0.0], [0.0, 5.239, 0.0], [0.0, 0.0, 44.8]], "symbols": "F F Ca Zn F F F F Ca Zn F F F F Ca Zn F F F F Ca Zn F F F F Ca Zn F F F F Ca Zn F F F F Ca Zn F F B B B B B B B B Y B B B B B B B B B B B B Y B B B B B B B B B B B B Y B B B B", "substrate_atoms": 42, "positions_from_the_learned_potential_A": [[4.13, 3.94, 7.29], [1.11, 1.3, 7.29], [2.62, 2.62, 8.3], [5.24, 0.0, 8.1], [3.88, 0.94, 9.14], [1.35, 4.3, 9.14], [1.39, 1.71, 10.05], [3.85, 3.54, 10.05], [2.62, 0.0, 10.96], [5.24, 2.62, 11.01], [0.95, 4.0, 11.96], [4.29, 1.24, 11.96], [1.66, 1.27, 12.73], [3.57, 3.97, 12.73], [0.0, 0.0, 13.73], [2.62, 2.62, 13.73], [1.27, 3.57, 14.72], [3.97, 1.66, 14.72], [3.97, 4.28, 15.46], [1.27, 0.95, 15.46], [0.0, 2.62, 16.46], [2.62, 0.0, 16.46], [3.57, 1.35, 17.45], [1.66, 3.89, 17.45], [4.28, 3.89, 18.19], [0.95, 1.35, 18.19], [2.62, 2.62, 19.19], [0.0, 0.0, 19.19], [3.89, 0.95, 20.18], [1.35, 4.28, 20.18], [1.41, 1.61, 20.98], [3.8, 3.56, 21.07], [2.56, 5.2, 21.96], [5.16, 2.47, 21.77], [0.96, 3.77, 22.78], [4.48, 0.96, 22.79], [2.03, 0.84, 24.2], [3.62, 3.36, 24.31], [0.0, 4.9, 24.41], [2.74, 2.13, 25.57], [1.04, 3.42, 25.62], [4.96, 0.93, 26.22], [1.99, 2.75, 37.51], [5.23, 4.75, 37.51], [0.4, 3.16, 37.47], [1.58, 4.34, 37.47], [2.95, 1.79, 36.63], [4.27, 0.47, 36.62], [4.64, 2.16, 36.44], [2.58, 0.1, 36.45], [0.99, 3.75, 35.02], [3.6, 2.89, 35.2], [3.62, 4.61, 35.2], [1.86, 1.14, 35.2], [0.13, 1.12, 35.2], [4.52, 0.23, 33.93], [2.71, 2.04, 33.92], [2.75, 0.27, 33.89], [4.47, 1.99, 33.89], [0.1, 4.64, 32.69], [1.88, 2.86, 32.68], [1.88, 4.64, 32.68], [0.11, 2.86, 32.69], [3.62, 1.13, 31.4], [0.97, 0.27, 31.42], [0.95, 1.97, 31.43], [4.49, 3.76, 31.41], [2.78, 3.79, 31.43], [1.88, 2.86, 30.24], [0.13, 4.62, 30.12], [0.12, 2.85, 30.12], [1.89, 4.64, 30.16], [2.73, 2.01, 29.04], [4.59, 0.18, 28.82], [4.52, 2.01, 28.85], [2.72, 0.25, 28.9], [0.98, 3.77, 27.79], [3.38, 2.73, 27.64], [3.52, 4.37, 27.96], [2.01, 1.34, 27.66], [0.24, 1.18, 27.61]], "relaxed_positions_A": [[4.13, 3.94, 7.29], [1.11, 1.3, 7.29], [2.62, 2.62, 8.3], [5.24, 0.0, 8.1], [3.88, 0.94, 9.14], [1.35, 4.3, 9.14], [1.39, 1.71, 10.05], [3.85, 3.54, 10.05], [2.62, 0.0, 10.96], [5.24, 2.62, 11.01], [0.95, 4.0, 11.96], [4.29, 1.24, 11.96], [1.66, 1.27, 12.73], [3.57, 3.97, 12.73], [0.0, 0.0, 13.73], [2.62, 2.62, 13.73], [1.27, 3.57, 14.72], [3.97, 1.66, 14.72], [3.97, 4.28, 15.46], [1.27, 0.95, 15.46], [0.0, 2.62, 16.46], [2.62, 0.0, 16.46], [3.57, 1.35, 17.45], [1.66, 3.89, 17.45], [4.28, 3.89, 18.19], [0.95, 1.35, 18.19], [2.62, 2.62, 19.19], [0.0, 0.0, 19.19], [3.89, 0.95, 20.18], [1.35, 4.28, 20.18], [1.38, 1.62, 20.95], [3.82, 3.54, 21.02], [2.56, 5.19, 22.0], [5.14, 2.46, 21.88], [0.97, 3.78, 22.76], [4.49, 0.89, 22.76], [2.01, 0.86, 24.11], [3.65, 3.31, 24.14], [0.01, 4.87, 24.44], [2.77, 2.13, 25.58], [1.13, 3.44, 25.57], [4.98, 0.97, 26.16], [1.99, 2.77, 37.5], [5.23, 4.78, 37.5], [0.4, 3.19, 37.47], [1.59, 4.37, 37.46], [2.95, 1.82, 36.62], [4.27, 0.5, 36.61], [4.64, 2.19, 36.44], [2.58, 0.13, 36.44], [0.99, 3.78, 35.01], [3.6, 2.92, 35.19], [3.62, 4.64, 35.19], [1.86, 1.17, 35.19], [0.13, 1.15, 35.19], [4.52, 0.25, 33.92], [2.71, 2.06, 33.92], [2.75, 0.3, 33.88], [4.47, 2.02, 33.88], [0.11, 4.67, 32.68], [1.88, 2.89, 32.68], [1.88, 4.67, 32.68], [0.11, 2.89, 32.68], [3.62, 1.16, 31.41], [0.98, 0.31, 31.41], [0.96, 2.0, 31.41], [4.48, 3.78, 31.39], [2.78, 3.81, 31.41], [1.86, 2.91, 30.19], [0.15, 4.63, 30.11], [0.09, 2.85, 30.12], [1.91, 4.69, 30.16], [2.71, 2.06, 28.99], [4.62, 0.18, 28.78], [4.52, 2.02, 28.81], [2.73, 0.29, 28.88], [1.0, 3.77, 27.79], [3.44, 2.77, 27.62], [3.55, 4.41, 27.94], [1.99, 1.32, 27.64], [0.25, 1.17, 27.59]], "largest_force_eV_per_A": 0.06}, "notes_on_the_results": {"warnings": ["The Fermi level has reached r²SCAN's own conduction band, whose carriers hold it back, so the barriers are less sure. The edges are read just behind the relaxed atoms.", "The joined cell has rearranged, moving an atom of F in CaZnF₄ by 1.3 Å, and another search could end elsewhere.", "The crystals have begun to react or mix, and the values include that. These atoms have lost at least half of their shortest bonds to their own crystal, and are bonded to the other: 1 F of CaZnF₄ (from Zn to B)."]}, "run_times": ["structure search with the learned potential PET-MAD and D3 (81 atoms): 195 s on 16 vCPUs (AMD EPYC).", "r²SCAN+rVV10 potentials and edges of a bulk crystal in our DFT code (12 atoms): 9 s on 16 vCPUs (AMD EPYC).", "HSE06 band edges of a bulk crystal in our DFT code (12 atoms): 11 s on 16 vCPUs (AMD EPYC).", "r²SCAN+rVV10 relaxation of a slab in our DFT code, 5 runs (39 to 81 atoms): 33 to 472 s each on 16 vCPUs (AMD EPYC, Intel Xeon).", "r²SCAN+rVV10 single point of a slab in our DFT code, 5 runs (39 to 81 atoms): 19 to 121 s each on 16 vCPUs (Intel Xeon)."]}